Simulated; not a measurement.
{"formula": "Rb3NbF8", "space_group": "P6_3mc", "property": "band gap", "method": {"name": "HSE06, without phonons or spin–orbit coupling, but for the values that name the coupling", "program": "dft", "known_error": "We have no test on such crystals, and in our tests on other compounds of early transition metals HSE06 was usually wider than the measured gap, mostly an edge of absorption, by 0.4 to 1.0 eV."}, "notes": ["Coordinates of k are in the reciprocal axes of the conventional cell."], "structure": {"cell": {"a": 8.542, "c": 6.551}, "sites": [["Rb", "6c", 0.1566, 0.8434, 0], ["Nb", "2b", "1/3", "2/3", 0.4961], ["F", "2a", 0, 0, 0.255], ["F", "2b", "1/3", "2/3", 0.7958], ["F", "6c", 0.2056, 0.7944, 0.5707], ["F", "6c", 0.4343, 0.5657, 0.2998]], "relaxed_in": "r²SCAN", "starting_structure": "a guess, made by putting other elements into another crystal's structure, and relaxing or resizing it with learned potentials"}, "values": {"band_gap_eV": 5.01, "gap_type": "direct", "valence_top_at": "Γ", "conduction_bottom_at": "Γ", "least_direct_gap_eV": 5.01, "band_gap_with_spin_orbit_eV": 4.99}, "ground_state": {"method": "r²SCAN", "program": "dft", "energy_above_hull_meV_per_atom": 0, "band_gap_eV": 3.57, "magnetic_order": "none"}, "notes_on_the_results": {"notes": ["The conduction bands are as low at a point near k = (0, 0, 0.36), to within 0.01 eV.", "The gap with spin–orbit coupling is HSE06's, less the 0.02 eV that the coupling takes from the gap in r²SCAN on this structure."]}, "run_times": {"this_property": ["HSE06 single point with band energies (24 atoms, 3×3×3 k-mesh, bands at 5 k-points): 37 s on 16 vCPUs (AMD EPYC).", "r²SCAN+SOC single point with band energies (24 atoms, 36 k-points, with a search for the band edges over many further k-points): 54 s on 16 vCPUs (AMD EPYC).", "Together these used 24 vCPU-minutes.", "Of these, the runs added for a study of the band edges with spin–orbit coupling (methods run: r²SCAN+SOC) used 14 vCPU-minutes.", "A calculation may also rest on runs that weren't added for it."]}}